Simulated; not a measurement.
{"formula": "Sc3Pd2Ag", "space_group": "P4/mmm", "property": "plasma frequency and Fermi velocity", "method": {"name": "r²SCAN", "program": "The DFT code and BoltzTraP2 26.3.1", "known_error": "In our tests on 28 metals, its plasma frequencies missed the measured ones by 13% in the median and were mostly too high, most of all in the magnets Fe and FeSn, at 1.7 and 2.6 times the measured."}, "notes": ["BoltzTraP2 interpolated the bands from 2940 irreducible k-points. The sums over the Fermi surface are at 300 K, without spin–orbit coupling. The plasma frequency is Drude's, unscreened. All electrons are taken to have one mean free path λ, which isn't calculated. Correlations that make electrons heavier are left out."], "structure": {"cell": {"a": 3.312, "c": 10.136}, "sites": [["Sc", "1a", 0, 0, 0], ["Sc", "2g", 0, 0, 0.3219], ["Pd", "2h", 0.5, 0.5, 0.1616], ["Ag", "1d", 0.5, 0.5, 0.5]], "relaxed_in": "r²SCAN", "starting_structure": "a guess, made by putting other elements into another crystal's structure, and relaxing or resizing it with learned potentials"}, "values": {"plasma_frequency_eV": 5.76, "rms_fermi_velocity_1e5_m_per_s": 6.01, "resistivity_times_mean_free_path_1e-16_ohm_m2": 9.18, "lowest_plasma_frequency_eV": 4.9, "highest_plasma_frequency_eV": 6.14, "resistivity_times_mean_free_path_along_best_axis_1e-16_ohm_m2": 8.29, "resistivity_times_mean_free_path_along_worst_axis_1e-16_ohm_m2": 11.7}, "ground_state": {"method": "r²SCAN", "program": "dft", "energy_above_hull_meV_per_atom": 0, "magnetic_order": "none"}, "notes_on_the_results": {"notes": ["The plasma frequency is 6.14 eV in the ab plane and 4.90 along c, with a root mean square of 5.76. On their own k-mesh, these sums have 0.65 states per eV and atom at the Fermi level.", "The resistivity times λ is 8.29 × 10⁻¹⁶ Ω m² in the ab plane and 11.7 along c, with a harmonic mean of 9.18."]}, "run_times": {"this_property": ["r²SCAN single point with band energies, 2 runs (6 atoms, 392 k-points): 14 s (bands at 84 k-points) and 18 s (bands at 180 k-points) on 4 vCPUs (AMD EPYC).", "r²SCAN single point with band energies, 8 runs (6 atoms, 392 k-points): from 8 s (bands at 320 k-points) to 18 s (bands at 1,470 k-points) on 16 vCPUs (AMD EPYC), summing to 1.7 min.", "BoltzTraP2, band interpolation and Boltzmann transport, 5 runs (6 atoms, 6 bands): from 10 s (84 irreducible k-points) to 67 s (2,940 irreducible k-points) on 4 vCPUs (Intel Xeon), summing to 1.9 min.", "Together these used 36 vCPU-minutes."]}}